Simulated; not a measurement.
{"film": "amorphous In–Ga oxide (In:Ga = 1:2)", "defect": "one F in place of an O", "series": "F atoms in place of O in amorphous In–Ga oxide (In:Ga = 1:2), from site to site", "method": "Plane-wave PAW DFT in our DFT code, at the one k-point (¼, ¼, ¼) and at the film's own fixed lattice. r²SCAN found the structures, with the middle of a smooth cutoff at 330 eV in the searches and then at 540 eV. HSE06, DD-PBE0 and HISS are single points at those structures, at 510 eV. DD-PBE0 has 1/ε∞ = 0.284 of exact exchange, by the film's calculated ε∞, and HISS is a double range-separated hybrid. An even number of electrons was relaxed without spin, and then tested for a lower magnetic state in r²SCAN, but not in the hybrids. \"HSE06, relaxed\" is no single point, but has each structure converged again in HSE06. At each charge DFT relaxed starting structures about the site. Where a first round of those gave a form of the wanted sort, with an even number of electrons, a learned potential proposed more. The lowest form of that sort was taken, which needn't be the lowest in the cell. Where hops were searched, it then settled, step by step, into any lower minimum that it reaches with its charge kept, either over less than 0.2 eV or, if that minimum is no hop away, by a way no higher than its lowest hop. The film wasn't annealed about it. At +1 it's the ion F⁻ at the chosen O's site, or within 2.5 Å of it. At −1, r²SCAN searched for a form that traps two further electrons on metals, of which one lies within 4.2 Å of that site or of the ion. Where there is none, or the level (+1/−1) lies over the conduction edge, it's a shallow donor as far as this search shows, and any such trap is at most metastable. Its starts had the ion at or beside its site, so that form and level are for an ion that has had no time to diffuse away. Parting into a neutral vacancy and a distant ion is often lower, and is estimated apart, where both were calculated. That adds the vacancy's formation energy to that of the added ion that is its cell's lowest in r²SCAN, with no interaction or barrier. Charge 0 wasn't searched, since all three traps of one electron that we tested gave it to the band in a larger cell. A hop moves the defect by over 1.5 Å, or changes which anions are bonded to each other. It keeps its charge all the way, and in r²SCAN has a barrier back of at least 0.15 eV. Ways on which the charge leaves for a band weren't aimed at, and don't count. A move of under 2.5 Å counts only if the ion both loses a metal and gains one. Changing places with an O was hardly searched. A hop may only cross the void that it's in, and leaving that can take several times as much, so the lowest doesn't show how mobile it is. Its hops were aimed at places between the film's atoms. Most leave its own site vacant, though an O may move in. Those by way of a second vacancy, which may be far lower, weren't searched. A hop's barrier is r²SCAN's highest saddle over the start, with no zero-point energy or correction for images. Where it has several, those within 0.1 eV of that one were tested too, and some lower ones, as where its prefactor is large. Its rate adds the waiting time over any of them that lengthens the wait by a quarter or more in some method. An untested one may still be the slowest. A rate is along that one way, and counts no time in any minimum but the start. A hop's end may fall further. A single hop may be undone, so these aren't the activation energies of diffusion. Climbing-image nudged elastic bands (NEBs) ran towards the likeliest neighbouring minima. A saddle was sought at each hump, and any that converged was relaxed down both sides, until saddles, or NEBs with no hump, joined the two ends, or a few rounds had run. The lowest hops found are given, with each sort of end in turn. Rates are from harmonic transition-state theory with quantum modes and no thermal expansion, times Skodje and Truhlar's tunnelling factor for a parabolic barrier. A prefactor is one saddle's rate divided by exp(−barrier/kT), so it includes the zero-point energy, which the barrier leaves out. Every method's rate has r²SCAN's prefactor, in which any other mode within 15 cm⁻¹ of zero counts as 15. The modes are the whole cell's, at the lower cutoff. Structures and charges are r²SCAN's. A way that was still unjoined after a few rounds of NEBs was dropped, unless those put it under every joined hop, in which case more were run. In, Ga and Zn count as bonded to O, F or N within 2.65, 2.35 and 2.5 Å, and to Cl within 0.35 more. Two anions are bonded within 2.1 Å, or 2.3 with Cl. A metal's count of O leaves out an added O₂. Its bond to O is broken or made if it passes that length by 0.15 Å on both sides.", "film's_making": "The film is modelled by 8 cubic, periodic and stoichiometric cells of 180 atoms, with no surface and no hydrogen of their own. A learned potential cooled each from a melt, at 10 K/ps from 1,900 to 700 K, at no pressure. r²SCAN relaxed the cells to zero pressure, though a cube keeps a shear stress of about 1 GPa, and aged them: it put a vacancy (neutral, and +2) or a proton at each O, or a hydride beside each metal atom, relaxed, undid that and relaxed again, and kept any form that was over 0.04 eV lower with no O–O or metal–metal bond. A wider search can still find lower ones. A sputtered or ALD film isn't made so, and its structure may differ.", "known_errors": "At 14 sites of seven such defects in two compositions, r²SCAN's search was repeated with about twice the starts and paths. Two, of F and Cl in an O's place, found lower starts and hadn't ended. Of the others' 14 lowest barriers, eight stayed within 0.05 eV, and six fell, by 3 to 23%, so a lower hop is often missed. Converged again in cells four times as large, in r²SCAN at the lower cutoff, 13 barriers moved by 0.06 eV (root mean square; 4% of their mean), and one of them by about 20%. Another, which moves 26 atoms, didn't converge there. At the same structures, 94 r²SCAN barriers, none of them O₂'s, differed in VASP by 0.05 eV (root mean square; 4% of their mean), and the oxide ion's by 9%. Against the RPA at the same structures, 131 barriers of F, Cl, N₂ and the oxide ion differed by 8% in r²SCAN, 4% in HSE06, 5% in DD-PBE0 and 14% in HISS (root mean squares, over their mean of 1.3 eV). These defects' prefactors weren't tested, and nor was the harmonic approximation.", "lab_check": "We know of no measured barrier or rate that is surely this defect's, so these values are unchecked.", "cell": {"atoms": "In24 Ga48 O108", "side_Å": 13.1, "film's_density_g/cm³": 5.82}, "site": "cell 2, site 164 (In2Ga), an O that was chosen at random, apart from its cell's others", "charges": [{"charge": "+1", "start": {"it_is": "a fluoride ion", "its_anions": [{"atom": "F", "its_metals_(and_how_many_O_each_has)": "Ga at 1.90 Å (3 O), In at 2.23 Å (4 O)", "Bader_charge_e": -0.8}]}, "search": "18 relaxations at neighbouring places, 6 NEBs and 7 saddles, some of which may be the same", "hops": [{"hop": "F shifts within its site", "its_move_Å": 1.59, "its_metals": {"kept": "Ga", "lost": "In", "gained": "In"}, "from_its_site_at_the_start_and_the_end_Å": [0.3, 1.4], "an_O_ends_within_1_Å_of_where_it_was": false, "saddles_on_the_way": 1, "film's_change": {"furthest_move": "O by 1.77 Å", "move_over_0.5_Å": "4 O, 1 F and 2 In", "bonds_broken": "2 In–O and 2 Ga–O", "bonds_made": "1 In–O and 2 Ga–O"}, "saddle": {"its_unstable_mode_moves_most": "O", "its_anions": [{"atom": "F", "its_metals_(and_how_many_O_each_has)": "Ga at 1.90 Å (3 O), In at 2.12 Å (5 O), In at 2.46 Å (5 O)", "Bader_charge_e": -0.8}], "moving_O's_metals": "Ga at 1.75 Å (3 O), Ga at 1.82 Å (4 O)", "atoms_within_3.5_Å_of_the_moving_O_xyz": "O 0.00 0.00 0.00; Ga -1.52 -0.56 0.67; Ga 1.79 0.29 0.16; O 1.88 0.44 -1.74; O 1.50 1.97 0.94; Ga -0.03 2.75 0.08; Ga 0.30 0.98 -2.57; O -1.39 0.22 -2.46; O -2.33 -1.71 -0.55; F -2.89 0.66 0.20; Ga -1.35 -1.64 -2.18; O 0.25 2.63 -1.73; O -2.04 -0.47 2.39; O 3.17 -0.80 0.64"}, "end": {"it_is": "a fluoride ion", "its_anions": [{"atom": "F", "its_metals_(and_how_many_O_each_has)": "Ga at 1.87 Å (3 O), In at 2.18 Å (5 O)", "Bader_charge_e": -0.8}]}, "end_over_the_start_eV": {"r²SCAN": 0.65, "HSE06": 0.68, "DD-PBE0": 0.69, "HISS": 0.73, "HSE06, relaxed": 0.66}, "barrier_eV": {"r²SCAN": 0.97, "HSE06": 1.01, "DD-PBE0": 0.98, "HISS": 0.94, "HSE06, relaxed": 0.96}, "barrier's_range_across_methods": {"eV": 0.06, "percent_of_their_mean": 7}, "notes": ["It has no rates, as the start or the saddle has another imaginary mode, or the saddle none."]}], "barriers_of_the_other_hops_that_were_found,_in_r²SCAN_at_the_lower_cutoff_eV": [3.53], "notes": ["r²SCAN's search also met a minimum 0.25 eV under the start, with the defect 2.9 Å away and 3 of the atoms moved by over 0.5 Å."]}], "note_on_the_runs": "A run of rough relaxations has up to four, with the time of all and the steps of the longest.", "run_times": ["rough r²SCAN relaxations of a search, in our DFT code, 5 runs (180 atoms): 370 to 1,678 s each on 4 vCPUs (AMD EPYC, Intel Xeon).", "rough r²SCAN bands, with their saddles and descents, in our DFT code, 6 runs (180 atoms): 197 to 6,481 s each on 4 vCPUs (AMD EPYC, AMD EPYC 9755, Intel Xeon).", "r²SCAN saddle search and single point, in our DFT code (180 atoms): 302 s on 8 vCPUs (AMD EPYC 9755).", "single points in HSE06, DD-PBE0, HISS, with the search for lower states, in our DFT code, 2 runs (180 atoms): 45 to 53 s each on one H100.", "HSE06 saddle search and single point, in our DFT code (180 atoms): 63 s on one H100.", "r²SCAN relaxation and single point, in our DFT code (180 atoms): 379 s on 8 vCPUs (AMD EPYC 9755).", "HSE06 relaxation and single point, in our DFT code (180 atoms): 25 s on one H100.", "the whole cell's rough r²SCAN force constants, by finite differences, in our DFT code, 2 runs (180 atoms): 17,069 to 17,447 s each on 4 vCPUs (AMD EPYC)."]}